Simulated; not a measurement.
{"formula": "La5BiTe5", "space_group": "C2/m", "property": "orbital make-up of the electronic states", "method": {"name": "r²SCAN+rVV10, with Löwdin's projections of the states", "program": "our DFT code", "known_error": "In our tests on 61 crystals, our DFT code and VASP agreed within 0.05 eV on a centre and 1 point on a share nine times in ten, but another choice of orbitals often changes a share by 10 to 60% of itself, and typically moves a centre by 0.1 eV, or by 0.3 for an early metal's d and 0.7 for a metal's p."}, "notes": ["Our DFT code projects the states on free atoms' orbitals, made orthogonal by Löwdin's method, and our own script averages over energy, so counts and shares are approximate.", "A shell's centre is the mean energy of the middle 80% of its filled states, over all its element's atoms, and its marks are the means around their 10% and 90% points. Its count includes its share of the bonds, so a formally empty shell has one too.", "Energies are from the Fermi level, and states are counted down to −12 eV, or −17 for La 5d, Bi 6s, Bi 6p, Te 5s and Te 5p. A shell may have gaps between its marks, so its centre is a mean and needn't be a level. Weight in a distant band can pull a mark far out, and the centre too.", "Densities of states are of both spins, and are converged to about 5%, except beside narrow peaks and in dips. Those at the Fermi level are averaged over about 0.1 eV, so beside a steep edge they take in its tail.", "The rest of the states lies in shells that aren't named, such as most elements' outer s, or in no orbital, as between the atoms. Most metals' empty p shells aren't projected on, so their neighbours' counts and shares take in part of that weight.", "The d shell of La is wide enough to take in part of the neighbours' states, so its weight in the filled states and at the Fermi level can be too high.", "The f shell of La is empty in the free atom, so its count is mixed in from other states, and its weight in the filled states and at the Fermi level depends much on the projection.", "These states are calculated without spin–orbit coupling, which would split Bi 6p and Te 5p."], "values": {"filled_shells": {"La 5d": {"electrons_per_atom": 2.0, "centre_eV": null, "lower_mark_eV": null, "upper_mark_eV": -0.5}, "La 4f": {"electrons_per_atom": 0.2, "centre_eV": -2.36, "lower_mark_eV": -4.8, "upper_mark_eV": -0.3}, "Bi 6s": {"electrons_per_atom": 1.5, "centre_eV": -10.96, "lower_mark_eV": -11.1, "upper_mark_eV": -10.8}, "Bi 6p": {"electrons_per_atom": 3.7, "centre_eV": -2.42, "lower_mark_eV": -3.6, "upper_mark_eV": -1.9}, "Te 5s": {"electrons_per_atom": 1.6, "centre_eV": -11.67, "lower_mark_eV": -11.9, "upper_mark_eV": -11.3}, "Te 5p": {"electrons_per_atom": 4.5, "centre_eV": -3.34, "lower_mark_eV": -4.3, "upper_mark_eV": -2.3}}, "states_at_the_fermi_level_per_eV_per_atom": 0.38, "mean_states_per_eV_per_atom_in_ranges_from_the_fermi_level": {"−1.5 to 0 eV": 0.12, "−0.3 to 0 eV": 0.32, "0 to 0.3 eV": 0.47, "0 to 1.5 eV": 2.67}, "shares_at_the_fermi_level_percent": {"La 5d": 76, "La 4f": 12, "Te 5p": 6, "Bi 6p": 2, "the rest": 4}, "states_at_the_fermi_level_per_eV_per_atom_of_its_element": {"La 5d": 0.63, "La 4f": 0.1, "Bi 6s": 0.002, "Bi 6p": 0.076, "Te 5s": 0.001, "Te 5p": 0.049}}, "structure": {"cell": {"a": 14.46, "b": 6.484, "c": 9.15, "beta": 108.3}, "sites": [["La", "2a", 0, 0, 0], ["La", "4i", 0.3349, 0, 0.6637], ["La", "4i", 0.3358, 0, 0.1725], ["Bi", "2b", 0, 0.5, 0], ["Te", "2d", 0, 0.5, 0.5], ["Te", "4i", 0.1639, 0, 0.3359], ["Te", "4i", 0.1675, 0, 0.8325]], "relaxed_in": "r²SCAN+rVV10", "starting_structure": "a guess, made by putting other elements into a known structure and scaling its cell"}, "ground_state": {"method": "r²SCAN+rVV10", "program": "our DFT code", "energy_above_hull_meV_per_atom": 30, "magnetic_order": "none"}, "notes_on_the_results": {"notes": ["Part of La 5d lies far down, among the s bands, which pull its lower mark down to −8.6 eV, and can pull its centre too, which comes out at −3.15 eV, so neither is given as a value.", "Within 1.5 eV of the Fermi level the density of states, per eV and atom and averaged over about 0.1 eV, is highest (14.37) at the upper end of that range. Unaveraged, it is under 0.002, as in a gap or a very light band, from about −1.52 to −0.87 eV."]}, "run_times": {"this_property": ["Our DFT code, r²SCAN+rVV10 single point with density of states (11 atoms, 144 k-points, 968-point k-mesh for the density of states): 78 s on 16 vCPUs (AMD EPYC)."]}}